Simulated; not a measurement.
{"material": "I-42m Cu₂CdSnTe₄(101) on Fm-3m ZrO₂(111)", "family": "junctions of semiconductors and insulators", "design": {"substrate": "ZrO2 Fm-3m", "film": "Cu2CdSnTe4", "fit": 1}, "method": "One abrupt interface between two stoichiometric slabs in vacuum, at 0 K, with the film strained to the substrate. Indices are on the axes of each space group's standard setting. Each crystal was relaxed beforehand in r²SCAN+rVV10 in VASP. The learned potential PET-MAD ranked its faces and endings, and with D3 chose the arrangement, and but for magnetic metals and some other magnets set the film's thinning and inner displacements and each slab's far face, which DFT holds as they are. r²SCAN+rVV10 in our DFT code (PAW, 480 eV, dipole correction) relaxed up to 6 Å on each side of the interface, and the same atoms of each slab alone, for up to three pairs of endings. The values are those of the pair with the highest work of separation less the cost of its two cuts, which is the potential's less what the bare slabs gain in DFT. Band edges are those of the unstrained bulk crystals in HSE06, plus any spin–orbit shift from r²SCAN in VASP, lined up by the atoms' potentials in each slab's middle, and followed to the interface along any field there.", "check_against_measurements": {"summary": "The valence offsets were compared with published measurements on 103 pairs, whatever face was measured, and the conduction offsets on 40, many of them derived from measured gaps. They were 0.91 and 0.93 eV off (root mean square). Half of the valence offsets were within 0.38 eV, but 19 missed by over 1 eV, and the worst by 3.9 eV. Sorted afterwards, those with a face that is said to be made neutral by a partly filled plane, or with a warning of a field, did no better than predicting no change, and those with a gap of over 6 eV were about 1.2 eV off. The work and the dipole are unchecked. About a fifth of the library was added after this comparison: most of its magnets, ordered alloys and semimetals, every crystal of over 24 atoms, and those with Pr, Nd or a noble gas.", "properties": {"valence offset": {"bar": "missed, with a mean error in a change of 0.92 eV, against a bar of 0.35 and 1.76 for predicting no change", "least_change_taken_as_resolved": "0.95 eV"}, "conduction offset": {"bar": "missed, with a mean error in a change of 0.70 eV, against a bar of 0.35 and 1.42 for predicting no change", "least_change_taken_as_resolved": "0.95 eV"}}}, "known_limit": "Our DFT code often warns that a k-mesh, which is shifted off Γ, lacks the crystal's symmetry. For 107 bulk crystals with that warning, the HSE06 gaps were within 0.1 eV of VASP's. Its effect on the slabs is untested.", "warnings": ["Spin–orbit coupling may close or invert Cu₂CdSnTe₄'s gap, which these edges don't allow for, so they may be out by a few tenths of an eV.", "Nothing tests how far the two crystals would react in time, or whether this interface could be grown. Other faces, endings or oxygen contents can give very different values."], "substrate": {"formula": "ZrO2", "space_group": "Fm-3m", "lattice_lengths_A": [5.081, 5.081, 5.081], "face": "(111)", "cells_in_the_ending": 1, "outer_planes_before_relaxing": "O, Zr at 0.7 Å, O at 1.5 Å, O at 2.9 Å", "on_the_relaxed_bare_face": "each element's outermost atom lies at a depth of 0.0 Å for O and 0.8 Å for Zr", "hse06_gap_eV": 5.0, "r2scan_rvv10_gap_without_spin_orbit_coupling_eV": 3.89, "spin_orbit_coupling_included": true, "bare_ionisation_energy_eV": 7.88, "bare_electron_affinity_eV": 2.89}, "film": {"formula": "Cu2CdSnTe4", "space_group": "I-42m", "lattice_lengths_A": [6.214, 6.214, 12.35], "face": "(101)", "cells_in_the_ending": 1, "outer_planes_before_relaxing": "Te, Sn at 0.6 Å, Te at 1.2 Å, Cu at 2.0 Å", "on_the_relaxed_bare_face": "each element's outermost atom lies at a depth of 0.0 Å for Te, 1.1 Å for Sn, 1.9 Å for Cu and 3.2 Å for Cd", "note": "The lattice lengths are the unstrained crystal's, and the bare levels the strained film's.", "hse06_gap_eV": 0.51, "r2scan_rvv10_gap_without_spin_orbit_coupling_eV": 0.17, "spin_orbit_coupling_included": true, "bare_ionisation_energy_eV": 5.19, "bare_electron_affinity_eV": 4.68}, "fit": "2 cells of Cu₂CdSnTe₄(101) on 8 of ZrO₂(111), with [010] along [1-21], in 89.4 Å² and 232 atoms; the film is strained by +3.9% and +0.1% in the plane and −1.7% along its normal", "values": {"valence_offset_eV": 3.61, "conduction_offset_eV": -0.88, "work_of_separation_J_per_m2": 0.58, "shortest_distance_across_A": 2.08, "interface_dipole_eV": 0.92, "alignment": "straddling (type I), with the lower conduction edge in Cu₂CdSnTe₄ and the higher valence edge in Cu₂CdSnTe₄"}, "standard_errors": {}, "definitions": {"valence_offset_eV": "The film's valence edge less the substrate's.", "conduction_offset_eV": "The film's conduction edge less the substrate's.", "work_of_separation_J_per_m2": "The energy to part the interface into two relaxed slabs, with the film still strained.", "shortest_distance_across_A": "The shortest distance between an atom of the substrate and one of the film.", "interface_dipole_eV": "How far joining raises the film's levels against the substrate's, from where a common vacuum level puts them."}, "search": ["the learned potential PET-MAD, with D3's dispersion, relaxed 32 placings of 2 pairs of endings, and has a work of separation of 0.70 J/m² for this one", "ZrO₂ ends, before relaxing and in one cell of its face, in O, Zr at 0.7 Å, O at 1.5 Å, O at 2.9 Å", "Cu₂CdSnTe₄ ends, before relaxing and in one cell of its face, in Te, Sn at 0.6 Å, Te at 1.2 Å, Cu at 2.0 Å"], "other_endings": ["in the same DFT with Cu₂CdSnTe₄ ending in Cu, Te at 0.8 Å, Cd at 1.4 Å, Te at 2.0 Å, which ranks 0.18 J/m² behind: valence offset +3.14 eV, conduction offset −1.34 eV, dipole +0.46 eV and work of separation 0.40 J/m², with a bare ionisation energy of 5.19 eV for Cu₂CdSnTe₄ and Cu–O nearest across (its joined cell's furthest atom, of Cu, moved 0.78 Å; less sure, for a rearranged bare slab)"], "bonding": "shortest distance across 2.08 Å (Sn–O, the film's atom first); contacts within 1.17 times their covalent radii and 0.7 Å of both atoms' shortest: Sn–O 2.2 per nm² at 2.08–2.10 Å, Te–Zr 3.4 per nm² at 3.03–3.63 Å", "structure": {"cell_A": [[0.0, 6.223, 0.0], [-14.37, 0.0, 0.0], [0.0, 0.0, 56.0]], "symbols": "O Zr O O Zr O O Zr O O Zr O O Zr O O Zr O O Zr O O Zr O O Zr O O Zr O O Zr O O Zr O O Zr O O Zr O O Zr O O Zr O O Zr O O Zr O O Zr O O Zr O O Zr O O Zr O O Zr O O Zr O O Zr O O Zr O O Zr O O Zr O O Zr O O Zr O O Zr O O Zr O O Zr O O Zr O O Zr O O Zr O O Zr O O Zr O O Zr O O Zr O O Zr O O Zr O O Zr O O Zr O O Zr O O Zr O O Zr O O Zr O O Zr O O Zr O O Zr O O Zr O O Zr O O Zr O O Zr O O Zr O Cu Te Cd Te Cu Te Sn Te Cu Te Cd Te Cu Te Sn Te Cu Te Cd Te Cu Te Sn Te Cu Te Cd Te Cu Te Sn Te Cu Te Cd Te Cu Te Sn Te Cu Te Cd Te Cu Te Sn Te Cu Te Cd Te Cu Te Sn Te Cu Te Cd Te Cu Te Sn Te", "substrate_atoms": 168, "positions_from_the_learned_potential_A": [[-10.77, 2.07, 7.14], [-10.78, 6.21, 7.93], [-8.98, 1.04, 8.67], [-10.78, 6.22, 10.08], [-8.99, 1.03, 10.83], [-10.78, 2.07, 11.55], [-8.98, 1.04, 13.02], [-10.78, 2.07, 13.76], [-10.78, 0.0, 14.49], [-10.78, 2.07, 15.96], [-10.78, 0.0, 16.69], [-8.98, 1.04, 17.42], [-10.78, 0.0, 18.89], [-8.98, 1.04, 19.62], [-10.78, 2.07, 20.36], [-8.96, 1.02, 21.83], [-10.75, 2.09, 22.52], [-10.78, 0.03, 23.28], [-10.71, 2.17, 24.64], [-10.79, 0.08, 25.4], [-9.07, 1.07, 26.22], [-12.57, 5.19, 7.14], [-12.58, 3.1, 7.93], [-10.78, 4.15, 8.67], [-12.57, 3.11, 10.08], [-10.78, 4.15, 10.83], [-12.57, 5.18, 11.55], [-10.78, 4.15, 13.02], [-12.57, 5.19, 13.76], [-12.57, 3.11, 14.49], [-12.57, 5.19, 15.96], [-12.57, 3.11, 16.69], [-10.78, 4.15, 17.42], [-12.57, 3.11, 18.89], [-10.78, 4.15, 19.62], [-12.57, 5.19, 20.36], [-10.75, 4.16, 21.85], [-12.61, 5.21, 22.53], [-12.59, 3.18, 23.31], [-12.59, 5.33, 24.71], [-12.53, 3.2, 25.41], [-10.84, 4.26, 26.15], [-7.18, 2.07, 7.14], [-7.19, 6.21, 7.93], [-5.39, 1.04, 8.67], [-7.18, 6.22, 10.08], [-5.39, 1.03, 10.83], [-7.18, 2.07, 11.55], [-5.39, 1.04, 13.02], [-7.19, 2.07, 13.76], [-7.19, 0.0, 14.49], [-7.19, 2.07, 15.96], [-7.19, 0.0, 16.69], [-5.39, 1.04, 17.42], [-7.19, 0.0, 18.89], [-5.39, 1.04, 19.62], [-7.19, 2.07, 20.36], [-5.35, 1.0, 21.8], [-7.16, 2.09, 22.56], [-7.1, 0.17, 23.42], [-7.18, 2.32, 25.0], [-7.34, 0.12, 25.54], [-5.43, 0.84, 26.17], [-8.98, 5.19, 7.14], [-8.98, 3.1, 7.93], [-7.18, 4.15, 8.67], [-8.98, 3.11, 10.08], [-7.19, 4.15, 10.83], [-8.98, 5.18, 11.55], [-7.19, 4.15, 13.02], [-8.98, 5.19, 13.76], [-8.98, 3.11, 14.49], [-8.98, 5.19, 15.96], [-8.98, 3.11, 16.69], [-7.19, 4.15, 17.42], [-8.98, 3.11, 18.89], [-7.19, 4.15, 19.62], [-8.98, 5.19, 20.36], [-7.17, 4.2, 21.88], [-9.01, 5.2, 22.52], [-8.92, 3.09, 23.26], [-8.95, 5.2, 24.62], [-9.07, 3.2, 25.42], [-7.93, 4.65, 26.8], [-3.59, 2.07, 7.14], [-3.59, 6.21, 7.93], [-1.79, 1.04, 8.67], [-3.59, 6.22, 10.08], [-1.8, 1.03, 10.83], [-3.59, 2.07, 11.55], [-1.8, 1.04, 13.02], [-3.59, 2.07, 13.76], [-3.59, 0.0, 14.49], [-3.59, 2.07, 15.96], [-3.59, 0.0, 16.69], [-1.8, 1.04, 17.42], [-3.59, 0.0, 18.89], [-1.8, 1.04, 19.62], [-3.59, 2.07, 20.36], [-1.83, 1.09, 21.91], [-3.59, 2.1, 22.52], [-3.69, 6.05, 23.35], [-3.43, 1.83, 24.85], [-3.84, 5.95, 25.41], [-1.23, 1.51, 26.82], [-5.39, 5.19, 7.14], [-5.39, 3.1, 7.93], [-3.59, 4.15, 8.67], [-5.39, 3.11, 10.08], [-3.6, 4.15, 10.83], [-5.39, 5.18, 11.55], [-3.59, 4.15, 13.02], [-5.39, 5.19, 13.76], [-5.39, 3.11, 14.49], [-5.39, 5.19, 15.96], [-5.39, 3.11, 16.69], [-3.59, 4.15, 17.42], [-5.39, 3.11, 18.89], [-3.59, 4.15, 19.62], [-5.39, 5.19, 20.36], [-3.63, 4.11, 21.8], [-5.41, 5.18, 22.52], [-5.32, 2.97, 23.33], [-5.59, 4.91, 24.88], [-5.14, 2.85, 25.48], [-3.5, 4.02, 26.15], [-14.37, 2.07, 7.14], [-0.0, 6.21, 7.93], [-12.57, 1.04, 8.67], [-14.37, 6.22, 10.08], [-12.58, 1.03, 10.83], [-14.37, 2.07, 11.55], [-12.57, 1.04, 13.02], [0.0, 2.07, 13.76], [-0.0, 0.0, 14.49], [0.0, 2.07, 15.96], [-0.0, 0.0, 16.69], [-12.57, 1.04, 17.42], [-0.0, 0.0, 18.89], [-12.57, 1.04, 19.62], [0.0, 2.07, 20.36], [-12.59, 1.08, 21.85], [-14.36, 2.08, 22.53], [-0.02, 6.15, 23.23], [-0.1, 1.98, 24.61], [-14.27, 0.07, 25.49], [-12.48, 1.26, 26.09], [-1.79, 5.19, 7.14], [-1.8, 3.1, 7.93], [-14.37, 4.15, 8.67], [-1.8, 3.11, 10.08], [-0.0, 4.15, 10.83], [-1.8, 5.18, 11.55], [-0.0, 4.15, 13.02], [-1.8, 5.19, 13.76], [-1.8, 3.11, 14.49], [-1.8, 5.19, 15.96], [-1.8, 3.11, 16.69], [-0.0, 4.15, 17.42], [-1.8, 3.11, 18.89], [0.0, 4.15, 19.62], [-1.8, 5.19, 20.36], [-0.03, 4.11, 21.82], [-1.79, 5.2, 22.56], [-1.88, 3.29, 23.41], [-1.78, 5.48, 24.97], [-1.66, 3.19, 25.52], [-14.31, 4.1, 26.13], [-7.52, 0.97, 48.03], [-13.24, 2.33, 48.86], [-11.44, 3.73, 47.37], [-8.66, 2.91, 47.05], [-6.58, 4.52, 46.53], [-11.89, 5.94, 45.66], [-9.53, 1.18, 45.03], [-7.21, 5.92, 44.44], [-12.44, 4.31, 43.7], [-10.48, 2.79, 42.92], [-8.12, 4.29, 42.31], [-12.96, 5.89, 41.72], [-11.0, 1.2, 40.96], [-9.0, 5.93, 40.18], [-6.67, 1.2, 39.59], [-11.52, 2.8, 39.0], [-9.54, 4.31, 38.24], [-7.58, 2.79, 37.46], [-12.41, 1.18, 36.86], [-10.05, 5.89, 36.26], [-8.09, 1.2, 35.5], [-13.29, 2.82, 34.72], [-10.95, 4.31, 34.13], [-8.62, 2.8, 33.55], [-6.69, 4.36, 32.74], [-11.89, 5.88, 32.03], [-9.59, 1.24, 31.34], [-7.24, 5.97, 30.8], [-12.36, 4.13, 30.16], [-10.41, 2.76, 29.12], [-7.98, 4.16, 28.77], [-12.88, 5.95, 28.5], [-0.33, 4.08, 48.03], [-6.06, 5.45, 48.86], [-4.25, 0.62, 47.37], [-1.48, 6.02, 47.05], [-13.77, 1.41, 46.53], [-4.7, 2.83, 45.66], [-2.34, 4.29, 45.03], [-0.03, 2.8, 44.44], [-5.26, 1.2, 43.7], [-3.3, 5.9, 42.92], [-0.94, 1.18, 42.31], [-5.77, 2.77, 41.72], [-3.81, 4.31, 40.96], [-1.82, 2.82, 40.18], [-13.85, 4.31, 39.59], [-4.34, 5.91, 39.0], [-2.36, 1.2, 38.24], [-0.39, 5.9, 37.46], [-5.22, 4.29, 36.86], [-2.87, 2.77, 36.26], [-0.91, 4.31, 35.5], [-6.1, 5.93, 34.72], [-3.77, 1.2, 34.13], [-1.44, 5.91, 33.55], [-13.85, 1.22, 32.76], [-4.71, 2.78, 32.05], [-2.41, 4.35, 31.34], [-0.09, 2.8, 30.82], [-5.14, 1.1, 30.12], [-3.31, 5.84, 29.09], [-0.92, 1.02, 28.78], [-5.52, 3.05, 28.51]], "relaxed_positions_A": [[-10.77, 2.07, 7.14], [-10.78, 6.21, 7.93], [-8.98, 1.04, 8.67], [-10.78, 6.22, 10.08], [-8.99, 1.03, 10.83], [-10.78, 2.07, 11.55], [-8.98, 1.04, 13.02], [-10.78, 2.07, 13.76], [-10.78, 0.0, 14.49], [-10.78, 2.07, 15.96], [-10.78, 0.0, 16.69], [-8.98, 1.04, 17.42], [-10.78, 0.0, 18.89], [-8.98, 1.04, 19.62], [-10.78, 2.07, 20.36], [-8.96, 1.02, 21.83], [-10.75, 2.1, 22.54], [-10.78, 0.03, 23.3], [-10.7, 2.2, 24.63], [-10.81, 0.11, 25.41], [-9.06, 1.08, 26.19], [-12.57, 5.19, 7.14], [-12.58, 3.1, 7.93], [-10.78, 4.15, 8.67], [-12.57, 3.11, 10.08], [-10.78, 4.15, 10.83], [-12.57, 5.18, 11.55], [-10.78, 4.15, 13.02], [-12.57, 5.19, 13.76], [-12.57, 3.11, 14.49], [-12.57, 5.19, 15.96], [-12.57, 3.11, 16.69], [-10.78, 4.15, 17.42], [-12.57, 3.11, 18.89], [-10.78, 4.15, 19.62], [-12.57, 5.19, 20.36], [-10.76, 4.16, 21.84], [-12.63, 5.22, 22.56], [-12.61, 3.19, 23.34], [-12.65, 5.38, 24.72], [-12.52, 3.22, 25.43], [-10.85, 4.3, 26.12], [-7.18, 2.07, 7.14], [-7.19, 6.21, 7.93], [-5.39, 1.04, 8.67], [-7.18, 6.22, 10.08], [-5.39, 1.03, 10.83], [-7.18, 2.07, 11.55], [-5.39, 1.04, 13.02], [-7.19, 2.07, 13.76], [-7.19, 0.0, 14.49], [-7.19, 2.07, 15.96], [-7.19, 0.0, 16.69], [-5.39, 1.04, 17.42], [-7.19, 0.0, 18.89], [-5.39, 1.04, 19.62], [-7.19, 2.07, 20.36], [-5.35, 0.99, 21.8], [-7.16, 2.09, 22.6], [-7.1, 0.16, 23.41], [-7.18, 2.33, 24.95], [-7.34, 0.1, 25.55], [-5.44, 0.85, 26.15], [-8.98, 5.19, 7.14], [-8.98, 3.1, 7.93], [-7.18, 4.15, 8.67], [-8.98, 3.11, 10.08], [-7.19, 4.15, 10.83], [-8.98, 5.18, 11.55], [-7.19, 4.15, 13.02], [-8.98, 5.19, 13.76], [-8.98, 3.11, 14.49], [-8.98, 5.19, 15.96], [-8.98, 3.11, 16.69], [-7.19, 4.15, 17.42], [-8.98, 3.11, 18.89], [-7.19, 4.15, 19.62], [-8.98, 5.19, 20.36], [-7.16, 4.2, 21.86], [-9.0, 5.2, 22.54], [-8.91, 3.09, 23.25], [-8.93, 5.19, 24.61], [-9.05, 3.21, 25.43], [-7.95, 4.64, 26.78], [-3.59, 2.07, 7.14], [-3.59, 6.21, 7.93], [-1.79, 1.04, 8.67], [-3.59, 6.22, 10.08], [-1.8, 1.03, 10.83], [-3.59, 2.07, 11.55], [-1.8, 1.04, 13.02], [-3.59, 2.07, 13.76], [-3.59, 0.0, 14.49], [-3.59, 2.07, 15.96], [-3.59, 0.0, 16.69], [-1.8, 1.04, 17.42], [-3.59, 0.0, 18.89], [-1.8, 1.04, 19.62], [-3.59, 2.07, 20.36], [-1.86, 1.09, 21.89], [-3.58, 2.09, 22.54], [-3.69, 6.04, 23.36], [-3.43, 1.81, 24.84], [-3.82, 5.95, 25.44], [-1.27, 1.51, 26.84], [-5.39, 5.19, 7.14], [-5.39, 3.1, 7.93], [-3.59, 4.15, 8.67], [-5.39, 3.11, 10.08], [-3.6, 4.15, 10.83], [-5.39, 5.18, 11.55], [-3.59, 4.15, 13.02], [-5.39, 5.19, 13.76], [-5.39, 3.11, 14.49], [-5.39, 5.19, 15.96], [-5.39, 3.11, 16.69], [-3.59, 4.15, 17.42], [-5.39, 3.11, 18.89], [-3.59, 4.15, 19.62], [-5.39, 5.19, 20.36], [-3.62, 4.1, 21.79], [-5.41, 5.17, 22.55], [-5.32, 2.99, 23.32], [-5.58, 4.91, 24.88], [-5.14, 2.85, 25.5], [-3.48, 4.0, 26.11], [-14.37, 2.07, 7.14], [-0.0, 6.21, 7.93], [-12.57, 1.04, 8.67], [-14.37, 6.22, 10.08], [-12.58, 1.03, 10.83], [-14.37, 2.07, 11.55], [-12.57, 1.04, 13.02], [0.0, 2.07, 13.76], [0.0, 0.0, 14.49], [0.0, 2.07, 15.96], [0.0, 0.0, 16.69], [-12.57, 1.04, 17.42], [0.0, 0.0, 18.89], [-12.57, 1.04, 19.62], [0.0, 2.07, 20.36], [-12.55, 1.11, 21.84], [-14.37, 2.07, 22.56], [-0.02, 6.17, 23.09], [-0.1, 1.92, 24.63], [-14.28, 0.07, 25.68], [-12.44, 1.29, 26.09], [-1.79, 5.19, 7.14], [-1.8, 3.1, 7.93], [-14.37, 4.15, 8.67], [-1.8, 3.11, 10.08], [-0.0, 4.15, 10.83], [-1.8, 5.18, 11.55], [0.0, 4.15, 13.02], [-1.8, 5.19, 13.76], [-1.8, 3.11, 14.49], [-1.8, 5.19, 15.96], [-1.8, 3.11, 16.69], [0.0, 4.15, 17.42], [-1.8, 3.11, 18.89], [0.0, 4.15, 19.62], [-1.8, 5.19, 20.36], [-0.03, 4.08, 21.8], [-1.77, 5.21, 22.61], [-1.85, 3.27, 23.41], [-1.74, 5.51, 24.94], [-1.65, 3.14, 25.53], [-14.31, 4.07, 26.13], [-7.57, 0.96, 48.01], [-13.29, 2.33, 48.85], [-11.49, 3.72, 47.36], [-8.71, 2.91, 47.04], [-6.64, 4.51, 46.51], [-11.94, 5.94, 45.65], [-9.58, 1.18, 45.01], [-7.26, 5.91, 44.42], [-12.49, 4.3, 43.68], [-10.53, 2.79, 42.91], [-8.17, 4.29, 42.3], [-13.01, 5.88, 41.71], [-11.05, 1.19, 40.94], [-9.06, 5.93, 40.17], [-6.72, 1.19, 39.57], [-11.57, 2.8, 38.99], [-9.59, 4.3, 38.22], [-7.63, 2.79, 37.45], [-12.46, 1.18, 36.84], [-10.1, 5.88, 36.25], [-8.15, 1.19, 35.48], [-13.34, 2.82, 34.71], [-11.0, 4.31, 34.11], [-8.67, 2.8, 33.53], [-6.74, 4.36, 32.73], [-11.94, 5.86, 32.0], [-9.68, 1.26, 31.36], [-7.31, 6.0, 30.79], [-12.38, 4.1, 30.13], [-10.47, 2.73, 29.08], [-8.05, 4.17, 28.8], [-13.09, 5.94, 28.5], [-0.38, 4.08, 48.01], [-6.11, 5.44, 48.85], [-4.3, 0.61, 47.36], [-1.53, 6.02, 47.04], [-13.82, 1.4, 46.51], [-4.75, 2.82, 45.65], [-2.39, 4.29, 45.01], [-0.08, 2.8, 44.42], [-5.31, 1.19, 43.68], [-3.35, 5.9, 42.91], [-0.99, 1.18, 42.3], [-5.82, 2.77, 41.71], [-3.86, 4.3, 40.94], [-1.87, 2.82, 40.17], [-13.91, 4.31, 39.57], [-4.39, 5.91, 38.99], [-2.41, 1.19, 38.22], [-0.44, 5.9, 37.45], [-5.27, 4.29, 36.84], [-2.92, 2.77, 36.25], [-0.96, 4.3, 35.48], [-6.15, 5.93, 34.71], [-3.82, 1.19, 34.11], [-1.49, 5.91, 33.53], [-13.9, 1.21, 32.75], [-4.76, 2.77, 32.03], [-2.49, 4.36, 31.36], [-0.14, 2.84, 30.85], [-5.22, 1.1, 30.09], [-3.42, 5.82, 29.05], [-1.06, 1.07, 28.88], [-5.57, 3.08, 28.49]], "largest_force_eV_per_A": 0.04}, "run_times": ["structure search with the learned potential PET-MAD and D3 (232 atoms): 723 s on 16 vCPUs (AMD EPYC).", "r²SCAN+rVV10 potentials and edges of a bulk crystal in our DFT code, 2 runs (3 to 8 atoms): 3 to 8 s each on 16 vCPUs (AMD EPYC).", "HSE06 band edges of a bulk crystal in our DFT code, 2 runs (3 to 8 atoms): 7 to 22 s each on 16 vCPUs (Intel Xeon).", "r²SCAN+rVV10 relaxation of a slab in our DFT code, 5 runs (64 to 232 atoms): 131 to 4,159 s each on 16 vCPUs (AMD EPYC).", "r²SCAN+rVV10 single point of a slab in our DFT code, 5 runs (64 to 232 atoms): 103 to 737 s each on 16 vCPUs (AMD EPYC, Intel Xeon)."]}